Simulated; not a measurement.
{"formula": "ScCmO3", "space_group": "Pnma", "property": "orbital make-up of the electronic states", "method": {"name": "r²SCAN, with Löwdin's projections of the states", "program": "our DFT code", "known_error": "In our tests on 61 crystals, our DFT code and VASP agreed within 0.05 eV on a centre and 1 point on a share nine times in ten, but another choice of orbitals often changes a share by 10 to 60% of itself, and typically moves a centre by 0.1 eV, or by 0.3 for an early metal's d and 0.7 for a metal's p."}, "notes": ["Our DFT code projects the states on free atoms' orbitals, made orthogonal by Löwdin's method, and our own script averages over energy, so counts and shares are approximate.", "A shell's centre is the mean energy of the middle 80% of its filled states, over all its element's atoms, and its marks are the means around their 10% and 90% points. Its count includes its share of the bonds, so a formally empty shell has one too.", "What a shell has below the lowest energy that is counted, as in the 2s bands of N, O and F, is left out, so its count can be short.", "Energies are from the valence-band top, and states are counted down to −12 eV. A shell may have gaps between its marks, so its centre is a mean and needn't be a level. Weight in a distant band can pull a mark far out, and the centre too.", "In reality the 5f states of Cm are much changed by spin–orbit coupling and by correlation, which are left out, so their figures are only a rough guide.", "The shares of the highest filled and the lowest empty state are means over any states that are degenerate with them. Those within 0.3 eV can differ, since a flatter band nearby can outweigh that state.", "The rest of the states lies in shells that aren't named, such as most elements' outer s, or in no orbital, as between the atoms. Most metals' empty p shells aren't projected on, so their neighbours' counts and shares take in part of that weight.", "The d shells of Sc and Cm are wide enough to take in part of the neighbours' states, so their weight in the filled states can be too high.", "The remaining notes are on the crystal's structure and ground state.", "Nearly all the compounds of Cm from which the hull is built are copies of like elements' compounds, so a missing competing phase is likelier than usual.", "The gap in r²SCAN is typically 20 to 30% too narrow, by our tests.", "With spin–orbit coupling a gap in r²SCAN is usually too narrow, so it needn't be nearer the real one than the gap without.", "r²SCAN can choose the wrong magnetic order, or give one to a crystal that really has none."], "values": {"filled_shells": {"Sc 3d": {"electrons_per_atom": 1.2, "centre_eV": -2.85, "lower_mark_eV": -3.9, "upper_mark_eV": -1.4}, "Cm 6d": {"electrons_per_atom": 1.2, "centre_eV": -2.84, "lower_mark_eV": -3.9, "upper_mark_eV": -1.2}, "Cm 5f": {"electrons_per_atom": 7.1, "centre_eV": -0.75, "lower_mark_eV": -2.1, "upper_mark_eV": -0.2}, "O 2p": {"electrons_per_atom": 4.9, "centre_eV": -2.32, "lower_mark_eV": -3.7, "upper_mark_eV": -0.7}}, "shares_within_0.3_eV_of_the_valence_band_top_percent": {"Cm 5f": 63, "O 2p": 33, "Cm 6d": 2, "Sc 3d": 1, "the rest": 1}, "shares_within_0.3_eV_of_the_conduction_band_bottom_percent": {"Cm 5f": 61, "Sc 3d": 30, "Cm 6d": 5, "O 2p": 4, "the rest": 1}, "shares_of_the_highest_filled_state_percent": {"Cm 5f": 61, "O 2p": 35, "Cm 6d": 1, "the rest": 2}, "shares_of_the_lowest_empty_state_percent": {"Sc 3d": 48, "Cm 5f": 44, "Cm 6d": 4, "O 2p": 3, "the rest": 1}}, "structure": {"cell": {"a": 5.784, "b": 8.006, "c": 5.545}, "sites": [["Sc", "4a", 0, 0, 0], ["Cm", "4c", 0.0568, 0.25, 0.4832], ["O", "4c", 0.457, 0.25, 0.6143], ["O", "8d", 0.1982, 0.56, 0.6965]], "relaxed_in": "r²SCAN", "starting_structure": "a guess, made by putting other elements into another crystal's structure, with its cell estimated from like compounds, by learned potentials and a fit to DFT's volumes"}, "ground_state": {"method": "r²SCAN", "program": "our DFT code", "energy_above_hull_meV_per_atom": 0, "magnetic_order": "antiferromagnetic"}, "run_times": {"this_property": ["Our DFT code, r²SCAN single point with density of states (20 atoms, 75 k-points, 700-point k-mesh for the density of states, spin-polarised): 2.7 min on 16 vCPUs (Intel Xeon)."]}}